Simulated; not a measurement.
{"series": "added HF, on bare anatase TiO₂(101)", "what_changes": "the coverage", "about": "These values are gathered from the members' own records, and the series may have further members that aren't given here. A pair of members is compared in the methods that have both. The methods disagree on it if two put it in opposite orders, each by more than any stated margin, and it's otherwise too close to tell if one is within that margin. Signs are counted likewise. A percentage is null where the mean size is within the margin. Agreement between methods doesn't show that they're right.", "quantities": [{"quantity": "the mean energy of HF(g) → HF(surface, split or whole), in eV", "methods_and_checks": ["r²SCAN+rVV10, on the lowest structures that a search on learned potentials and DFT's relaxations found. A mean or a change counts from the starting surface. RPBE, rev-vdW-DF2 and HSE06 are single points on the r²SCAN+rVV10 structures and lattice, and of those only rev-vdW-DF2 has dispersion. The cell keeps the untreated lattice, so a modified layer can be strained. Energies have no zero-point, thermal or spin–orbit terms, and none is a barrier. These values haven't been checked against measurements."], "members": [{"member": "0.9 per nm², or 1/6 for each (1×1) cell of the unreconstructed face", "note": "The added atoms lie on the surface, and break none of its back bonds. Still whole: 0 of the 1 HF.", "r²SCAN+rVV10": -1.23, "RPBE": -0.7, "rev-vdW-DF2": -1.04, "HSE06": -0.98}, {"member": "1.7 per nm², or 1/3 for each (1×1) cell of the unreconstructed face", "note": "The added atoms lie on the surface, and break none of its back bonds. Still whole: 0 of the 2 HF.", "r²SCAN+rVV10": -1.35, "RPBE": -0.73, "rev-vdW-DF2": -1.13, "HSE06": -1.13}, {"member": "2.6 per nm², or 1/2 for each (1×1) cell of the unreconstructed face", "note": "The added atoms lie on the surface, and break none of its back bonds. Still whole: 0 of the 3 HF.", "r²SCAN+rVV10": -1.36, "RPBE": -0.74, "rev-vdW-DF2": -1.14, "HSE06": -1.14}, {"member": "3.4 per nm², or 2/3 for each (1×1) cell of the unreconstructed face", "note": "Back bonds broken in the cell: 2. Added atoms that lie beneath a neighbour, other than H on N, O or a halogen: 0. Still whole: 0 of the 4 HF. New bonds among the surface's own atoms: 1 Ti–O. A structure with no broken back bond, and no added atom beneath a neighbour, is within 0.01 eV for each added atom, which is too near to rank. Formed, and still on the surface: 1 H₂O (1 bonded to an atom of the surface).", "r²SCAN+rVV10": -1.37, "RPBE": -0.78, "rev-vdW-DF2": -1.16, "HSE06": -1.13}, {"member": "5.2 per nm², or 1 for each (1×1) cell of the unreconstructed face", "note": "The added atoms lie on the surface, and break none of its back bonds. Still whole: 0 of the 6 HF.", "r²SCAN+rVV10": -1.4, "RPBE": -0.78, "rev-vdW-DF2": -1.18, "HSE06": -1.17}, {"member": "7.8 per nm², or 3/2 for each (1×1) cell of the unreconstructed face", "note": "Back bonds broken in the cell: 6. Added atoms that lie beneath a neighbour, other than H on N, O or a halogen: 0. Still whole: 0 of the 9 HF. Formed, and still on the surface: 2 H₂O and 1 H₃O⁺.", "r²SCAN+rVV10": -1.27, "RPBE": -0.74, "rev-vdW-DF2": -1.1, "HSE06": -1.04}], "agreement": {"margin": 0.03, "all methods": {"on_each_member's_sign": {"agree": 6, "disagree": 0}, "on_each_pair's_order": {"agree": 7, "disagree": 0, "too_close_to_tell": 8}}, "RPBE against r²SCAN+rVV10": {"on_each_member's_sign": {"agree": 6, "disagree": 0}, "on_each_pair's_order": {"agree": 8, "disagree": 0, "too_close_to_tell": 7}, "mean_difference": 0.585, "mean_absolute_difference_as_percent_of_the_mean_size": 44.0, "mean_absolute_difference_in_changes_between_members_as_percent_of_their_mean_size": 64.7}, "rev-vdW-DF2 against r²SCAN+rVV10": {"on_each_member's_sign": {"agree": 6, "disagree": 0}, "on_each_pair's_order": {"agree": 10, "disagree": 0, "too_close_to_tell": 5}, "mean_difference": 0.205, "mean_absolute_difference_as_percent_of_the_mean_size": 15.4, "mean_absolute_difference_in_changes_between_members_as_percent_of_their_mean_size": 30.2}, "HSE06 against r²SCAN+rVV10": {"on_each_member's_sign": {"agree": 6, "disagree": 0}, "on_each_pair's_order": {"agree": 10, "disagree": 0, "too_close_to_tell": 5}, "mean_difference": 0.232, "mean_absolute_difference_as_percent_of_the_mean_size": 17.4, "mean_absolute_difference_in_changes_between_members_as_percent_of_their_mean_size": 18.1}}}, {"quantity": "the rise of the vacuum level over the slab's inside, in eV", "methods_and_checks": [{"for": ["0.9 per nm², or 1/6 for each (1×1) cell of the unreconstructed face", "1.7 per nm², or 1/3 for each (1×1) cell of the unreconstructed face", "2.6 per nm², or 1/2 for each (1×1) cell of the unreconstructed face", "5.2 per nm², or 1 for each (1×1) cell of the unreconstructed face"], "about": "r²SCAN+rVV10, on the lowest structures that a search on learned potentials and DFT's relaxations found. A mean or a change counts from the starting surface. RPBE, rev-vdW-DF2 and HSE06 are single points on the r²SCAN+rVV10 structures and lattice, and of those only rev-vdW-DF2 has dispersion. The cell keeps the untreated lattice, so a modified layer can be strained. Energies have no zero-point, thermal or spin–orbit terms, and none is a barrier. These values haven't been checked against measurements."}, {"for": ["3.4 per nm², or 2/3 for each (1×1) cell of the unreconstructed face", "7.8 per nm², or 3/2 for each (1×1) cell of the unreconstructed face"], "about": "r²SCAN+rVV10, on the lowest structures that a search on learned potentials and DFT's relaxations found. A mean or a change counts from the starting surface. RPBE, rev-vdW-DF2 and HSE06 are single points on the r²SCAN+rVV10 structures and lattice, and of those only rev-vdW-DF2 has dispersion. The cell keeps the untreated lattice, so a modified layer can be strained. Energies have no zero-point, thermal or spin–orbit terms, and none is a barrier. These values haven't been checked against measurements. A rebuilt layer's shift of levels depends on the structure that its search ended in, which all the methods share. In 76 such layers a second search moved it by a mean 22% (0.24 eV) in r²SCAN+rVV10, and by up to 2 eV, with a change of sign. It moved 78 plain overlayers' shifts by a mean 4%, and seven of those by 0.05 to 0.5 eV."}], "members": [{"member": "0.9 per nm², or 1/6 for each (1×1) cell of the unreconstructed face", "r²SCAN+rVV10": 0.1, "RPBE": 0.1, "rev-vdW-DF2": 0.08, "HSE06": 0.12}, {"member": "1.7 per nm², or 1/3 for each (1×1) cell of the unreconstructed face", "r²SCAN+rVV10": 0.09, "RPBE": 0.1, "rev-vdW-DF2": 0.06, "HSE06": 0.13}, {"member": "2.6 per nm², or 1/2 for each (1×1) cell of the unreconstructed face", "r²SCAN+rVV10": 0.07, "RPBE": 0.08, "rev-vdW-DF2": 0.04, "HSE06": 0.13}, {"member": "3.4 per nm², or 2/3 for each (1×1) cell of the unreconstructed face", "r²SCAN+rVV10": 0.15, "RPBE": 0.15, "rev-vdW-DF2": 0.11, "HSE06": 0.21}, {"member": "5.2 per nm², or 1 for each (1×1) cell of the unreconstructed face", "r²SCAN+rVV10": 0.2, "RPBE": 0.21, "rev-vdW-DF2": 0.13, "HSE06": 0.3}, {"member": "7.8 per nm², or 3/2 for each (1×1) cell of the unreconstructed face", "r²SCAN+rVV10": 0.4, "RPBE": 0.37, "rev-vdW-DF2": 0.32, "HSE06": 0.51}], "agreement": {"margin": 0.03, "all methods": {"on_each_member's_sign": {"agree": 6, "disagree": 0}, "on_each_pair's_order": {"agree": 10, "disagree": 0, "too_close_to_tell": 5}}, "RPBE against r²SCAN+rVV10": {"on_each_member's_sign": {"agree": 6, "disagree": 0}, "on_each_pair's_order": {"agree": 12, "disagree": 0, "too_close_to_tell": 3}, "mean_difference": 0.0, "mean_absolute_difference_as_percent_of_the_mean_size": 5.9, "mean_absolute_difference_in_changes_between_members_as_percent_of_their_mean_size": 11.8}, "rev-vdW-DF2 against r²SCAN+rVV10": {"on_each_member's_sign": {"agree": 6, "disagree": 0}, "on_each_pair's_order": {"agree": 10, "disagree": 0, "too_close_to_tell": 5}, "mean_difference": -0.045, "mean_absolute_difference_as_percent_of_the_mean_size": 26.7, "mean_absolute_difference_in_changes_between_members_as_percent_of_their_mean_size": 21.2}, "HSE06 against r²SCAN+rVV10": {"on_each_member's_sign": {"agree": 6, "disagree": 0}, "on_each_pair's_order": {"agree": 12, "disagree": 0, "too_close_to_tell": 3}, "mean_difference": 0.065, "mean_absolute_difference_as_percent_of_the_mean_size": 38.6, "mean_absolute_difference_in_changes_between_members_as_percent_of_their_mean_size": 31.0}}}, {"quantity": "the energy to take off H₂O(g), in eV", "methods_and_checks": ["r²SCAN+rVV10. Each value is one local removal from the lowest structure that a search found, with ligands from within 5 Å. What stays behind was only relaxed, so a value is an upper bound, and can jump by several eV between members with the atom that was within reach and how well its hole heals. All the methods share those structures, so their agreement doesn't make such a jump a trend in etching. None has been checked against a measurement. RPBE, rev-vdW-DF2 and HSE06 are single points on the r²SCAN+rVV10 structures and lattice, and of those only rev-vdW-DF2 has dispersion. The cell keeps the untreated lattice, so a modified layer can be strained. Energies have no zero-point, thermal or spin–orbit terms, and none is a barrier."], "members": [{"member": "1.7 per nm², or 1/3 for each (1×1) cell of the unreconstructed face", "note": "Bonds cut: 3 Ti–O and 2 O–H. It had none of its 2 ligands, and took 2 from other atoms. With the rest in its lowest known form it would be 1.16 eV in r²SCAN+rVV10.", "r²SCAN+rVV10": 1.7, "RPBE": 0.75, "rev-vdW-DF2": 1.43, "HSE06": 1.49}, {"member": "2.6 per nm², or 1/2 for each (1×1) cell of the unreconstructed face", "note": "Bonds cut: 2 Ti–O and 1 O–H. It had 1 of its 2 ligands, and took 1 from other atoms.", "r²SCAN+rVV10": 1.34, "RPBE": 0.49, "rev-vdW-DF2": 1.11, "HSE06": 1.14}, {"member": "3.4 per nm², or 2/3 for each (1×1) cell of the unreconstructed face", "note": "Bonds cut: 1 Ti–O. It had 2 of its 2 ligands already.", "r²SCAN+rVV10": 1.16, "RPBE": 0.53, "rev-vdW-DF2": 1.0, "HSE06": 0.86}, {"member": "5.2 per nm², or 1 for each (1×1) cell of the unreconstructed face", "note": "Bonds cut: 2 Ti–O and 1 O–H. It had 1 of its 2 ligands, and took 1 from other atoms.", "r²SCAN+rVV10": 1.47, "RPBE": 0.63, "rev-vdW-DF2": 1.24, "HSE06": 1.26}, {"member": "7.8 per nm², or 3/2 for each (1×1) cell of the unreconstructed face", "note": "Bonds cut: none. It had 2 of its 2 ligands already.", "r²SCAN+rVV10": 0.87, "RPBE": 0.42, "rev-vdW-DF2": 0.81, "HSE06": 0.66}], "agreement": {"margin": 0.03, "all methods": {"on_each_member's_sign": {"agree": 5, "disagree": 0}, "on_each_pair's_order": {"agree": 9, "disagree": 1}}, "RPBE against r²SCAN+rVV10": {"on_each_member's_sign": {"agree": 5, "disagree": 0}, "on_each_pair's_order": {"agree": 9, "disagree": 1}, "mean_difference": -0.744, "mean_absolute_difference_as_percent_of_the_mean_size": 56.9, "mean_absolute_difference_in_changes_between_members_as_percent_of_their_mean_size": 61.9}, "rev-vdW-DF2 against r²SCAN+rVV10": {"on_each_member's_sign": {"agree": 5, "disagree": 0}, "on_each_pair's_order": {"agree": 10, "disagree": 0}, "mean_difference": -0.19, "mean_absolute_difference_as_percent_of_the_mean_size": 14.5, "mean_absolute_difference_in_changes_between_members_as_percent_of_their_mean_size": 24.9}, "HSE06 against r²SCAN+rVV10": {"on_each_member's_sign": {"agree": 5, "disagree": 0}, "on_each_pair's_order": {"agree": 10, "disagree": 0}, "mean_difference": -0.226, "mean_absolute_difference_as_percent_of_the_mean_size": 17.3, "mean_absolute_difference_in_changes_between_members_as_percent_of_their_mean_size": 10.2}}}, {"quantity": "the energy to take off TiF₄(g), in eV", "methods_and_checks": ["r²SCAN+rVV10. Each value is one local removal from the lowest structure that a search found, with ligands from within 5 Å. What stays behind was only relaxed, so a value is an upper bound, and can jump by several eV between members with the atom that was within reach and how well its hole heals. All the methods share those structures, so their agreement doesn't make such a jump a trend in etching. None has been checked against a measurement. RPBE, rev-vdW-DF2 and HSE06 are single points on the r²SCAN+rVV10 structures and lattice, and of those only rev-vdW-DF2 has dispersion. The cell keeps the untreated lattice, so a modified layer can be strained. Energies have no zero-point, thermal or spin–orbit terms, and none is a barrier."], "members": [{"member": "3.4 per nm², or 2/3 for each (1×1) cell of the unreconstructed face", "note": "Bonds cut: 6 Ti–O and 5 Ti–F. It had none of its 4 ligands, and took 4 from other atoms.", "r²SCAN+rVV10": 5.29, "RPBE": 2.14, "rev-vdW-DF2": 4.27, "HSE06": 4.36}, {"member": "7.8 per nm², or 3/2 for each (1×1) cell of the unreconstructed face", "note": "Bonds cut: 3 Ti–F and 5 Ti–O. It had 1 of its 4 ligands, and took 3 from other atoms.", "r²SCAN+rVV10": 3.74, "RPBE": 1.31, "rev-vdW-DF2": 3.05, "HSE06": 2.91}], "agreement": {"margin": 0.03, "all methods": {"on_each_member's_sign": {"agree": 2, "disagree": 0}, "on_each_pair's_order": {"agree": 1, "disagree": 0}}, "RPBE against r²SCAN+rVV10": {"on_each_member's_sign": {"agree": 2, "disagree": 0}, "on_each_pair's_order": {"agree": 1, "disagree": 0}, "mean_difference": -2.79, "mean_absolute_difference_as_percent_of_the_mean_size": 61.8, "mean_absolute_difference_in_changes_between_members_as_percent_of_their_mean_size": 46.5}, "rev-vdW-DF2 against r²SCAN+rVV10": {"on_each_member's_sign": {"agree": 2, "disagree": 0}, "on_each_pair's_order": {"agree": 1, "disagree": 0}, "mean_difference": -0.855, "mean_absolute_difference_as_percent_of_the_mean_size": 18.9, "mean_absolute_difference_in_changes_between_members_as_percent_of_their_mean_size": 21.3}, "HSE06 against r²SCAN+rVV10": {"on_each_member's_sign": {"agree": 2, "disagree": 0}, "on_each_pair's_order": {"agree": 1, "disagree": 0}, "mean_difference": -0.88, "mean_absolute_difference_as_percent_of_the_mean_size": 19.5, "mean_absolute_difference_in_changes_between_members_as_percent_of_their_mean_size": 6.5}}}]}